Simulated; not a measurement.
{"formula": "Pt5GeAs", "space_group": "P4/mmm", "property": "orbital make-up of the electronic states", "method": {"name": "r²SCAN, with Löwdin's projections of the states", "program": "our DFT code", "known_error": "In our tests on 61 crystals, our DFT code and VASP agreed within 0.05 eV on a centre and 1 point on a share nine times in ten, but another choice of orbitals often changes a share by 10 to 60% of itself, and typically moves a centre by 0.1 eV, or by 0.3 for an early metal's d and 0.7 for a metal's p."}, "notes": ["Our DFT code projects the states on free atoms' orbitals, made orthogonal by Löwdin's method, and our own script averages over energy, so counts and shares are approximate.", "A shell's centre is the mean energy of the middle 80% of its filled states, over all its element's atoms, and its marks are the means around their 10% and 90% points. Its count includes its share of the bonds, so a formally empty shell has one too.", "Energies are from the Fermi level, and states are counted down to −12 eV, or −17 for Ge 4s, Ge 4p, As 4s and As 4p. A shell may have gaps between its marks, so its centre is a mean and needn't be a level. Weight in a distant band can pull a mark far out, and the centre too.", "Densities of states are of both spins, and are converged to about 5%, except beside narrow peaks and in dips. Those at the Fermi level are averaged over about 0.1 eV, so beside a steep edge they take in its tail.", "The rest of the states lies in shells that aren't named, such as most elements' outer s, or in no orbital, as between the atoms. Most metals' empty p shells aren't projected on, so their neighbours' counts and shares take in part of that weight.", "These states are calculated without spin–orbit coupling, which would split Pt 5d."], "structure": {"cell": {"a": 3.933, "c": 7.231}, "sites": [["Pt", "1a", 0, 0, 0], ["Pt", "4i", 0, 0.5, 0.2781], ["Ge", "1c", 0.5, 0.5, 0], ["As", "1b", 0, 0, 0.5]], "relaxed_in": "r²SCAN", "starting_structure": "a guess, made by putting other elements into a known structure and scaling its cell"}, "values": {"filled_shells": {"Pt 5d": {"electrons_per_atom": 9.0, "centre_eV": -3.78, "lower_mark_eV": -6.4, "upper_mark_eV": -1.6}, "Ge 4s": {"electrons_per_atom": 1.6, "centre_eV": -9.23, "lower_mark_eV": -11.5, "upper_mark_eV": -1.5}, "Ge 4p": {"electrons_per_atom": 2.6, "centre_eV": -5.52, "lower_mark_eV": -7.8, "upper_mark_eV": -1.8}, "As 4s": {"electrons_per_atom": 1.6, "centre_eV": -13.03, "lower_mark_eV": -14.1, "upper_mark_eV": -4.6}, "As 4p": {"electrons_per_atom": 3.4, "centre_eV": -6.0, "lower_mark_eV": -8.2, "upper_mark_eV": -2.0}}, "states_at_the_fermi_level_per_eV_per_atom": 0.59, "mean_states_per_eV_per_atom_in_ranges_from_the_fermi_level": {"−1.5 to 0 eV": 0.44, "−0.3 to 0 eV": 0.44, "0 to 0.3 eV": 0.55, "0 to 1.5 eV": 0.49}, "shares_at_the_fermi_level_percent": {"Pt 5d": 55, "Ge 4p": 11, "As 4s": 7, "Ge 4s": 7, "As 4p": 4, "the rest": 16}, "states_at_the_fermi_level_per_eV_per_atom_of_its_element": {"Pt 5d": 0.46, "Ge 4s": 0.28, "Ge 4p": 0.44, "As 4s": 0.29, "As 4p": 0.17}}, "ground_state": {"method": "r²SCAN", "program": "our DFT code", "energy_above_hull_meV_per_atom": 128, "magnetic_order": "none"}, "notes_on_the_results": {"notes": ["Within 1.5 eV of the Fermi level the density of states, per eV and atom and averaged over about 0.1 eV, is highest (0.96) at the lower end of that range. Within 1.5 eV of the Fermi level it is lowest (0.15) at −0.45 eV."]}, "run_times": {"this_property": ["Our DFT code, r²SCAN single point with density of states (7 atoms, 405 k-points, 2,601-point k-mesh for the density of states): 35 s on 4 vCPUs (AMD EPYC)."]}}